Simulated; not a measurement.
{"formula": "La3Pt6Ga2", "space_group": "Im-3m", "property": "orbital make-up of the electronic states", "method": {"name": "r²SCAN, with Löwdin's projections of the states", "program": "our DFT code", "known_error": "In our tests on 61 crystals, our DFT code and VASP agreed within 0.05 eV on a centre and 1 point on a share nine times in ten, but another choice of orbitals often changes a share by 10 to 60% of itself, and typically moves a centre by 0.1 eV, or by 0.3 for an early metal's d and 0.7 for a metal's p."}, "notes": ["Our DFT code projects the states on free atoms' orbitals, made orthogonal by Löwdin's method, and our own script averages over energy, so counts and shares are approximate.", "A shell's centre is the mean energy of the middle 80% of its filled states, over all its element's atoms, and its marks are the means around their 10% and 90% points. Its count includes its share of the bonds, so a formally empty shell has one too.", "Energies are from the Fermi level, and states are counted down to −12 eV, or −17 for La 5d, Ga 4s and Ga 4p. A shell may have gaps between its marks, so its centre is a mean and needn't be a level. Weight in a distant band can pull a mark far out, and the centre too.", "Densities of states are of both spins, and are converged to about 5%, except beside narrow peaks and in dips. Those at the Fermi level are averaged over about 0.1 eV, so beside a steep edge they take in its tail.", "The rest of the states lies in shells that aren't named, such as most elements' outer s, or in no orbital, as between the atoms. Most metals' empty p shells aren't projected on, so their neighbours' counts and shares take in part of that weight.", "The d shell of La is wide enough to take in part of the neighbours' states, so its weight in the filled states and at the Fermi level can be too high.", "The f shell of La is empty in the free atom, so its count is mixed in from other states, and its weight in the filled states and at the Fermi level depends much on the projection.", "These states are calculated without spin–orbit coupling, which would split Pt 5d."], "caution": "The crystal's structure or ground state is in some doubt; see the notes after the results.", "values": {"filled_shells": {"La 5d": {"electrons_per_atom": 2.1, "centre_eV": -2.96, "lower_mark_eV": -6.3, "upper_mark_eV": -0.3}, "La 4f": {"electrons_per_atom": 0.2, "centre_eV": -2.74, "lower_mark_eV": -5.0, "upper_mark_eV": -0.4}, "Pt 5d": {"electrons_per_atom": 8.9, "centre_eV": -3.61, "lower_mark_eV": -5.4, "upper_mark_eV": -2.0}, "Ga 4s": {"electrons_per_atom": 1.2, "centre_eV": -7.44, "lower_mark_eV": -9.0, "upper_mark_eV": -2.2}, "Ga 4p": {"electrons_per_atom": 2.2, "centre_eV": -3.65, "lower_mark_eV": -6.4, "upper_mark_eV": -0.4}}, "states_at_the_fermi_level_per_eV_per_atom": 0.51, "mean_states_per_eV_per_atom_in_ranges_from_the_fermi_level": {"−1.5 to 0 eV": 0.39, "−0.3 to 0 eV": 0.41, "0 to 0.3 eV": 0.59, "0 to 1.5 eV": 0.63}, "shares_at_the_fermi_level_percent": {"La 5d": 41, "Ga 4p": 22, "Pt 5d": 21, "La 4f": 4, "Ga 4s": 1, "the rest": 11}, "states_at_the_fermi_level_per_eV_per_atom_of_its_element": {"La 5d": 0.76, "La 4f": 0.077, "Pt 5d": 0.19, "Ga 4s": 0.03, "Ga 4p": 0.6}}, "structure": {"cell": {"a": 9.694}, "sites": [["La", "12e", 0.2987, 0, 0], ["Pt", "24h", 0, 0.3207, 0.3207], ["Ga", "8c", 0.25, 0.25, 0.25]], "relaxed_in": "r²SCAN", "starting_structure": "a guess, made by putting other elements into a known structure and scaling its cell"}, "ground_state": {"method": "r²SCAN", "program": "our DFT code", "energy_above_hull_meV_per_atom": 88, "magnetic_order": "ferromagnetic"}, "notes_on_the_results": {"notes": ["Within 1.5 eV of the Fermi level the density of states, per eV and atom and averaged over about 0.1 eV, is highest (0.94) at +0.55 eV. It stays above half of that from −0.08 to +0.97 eV. Within 1.5 eV of the Fermi level it is lowest (0.26) at −1.25 eV.", "The remaining notes are on the crystal's structure and ground state.", "DFT often gives a metal weak moments that the real one lacks, so this one's may not be real."]}, "run_times": {"this_property": ["Our DFT code, r²SCAN single point with density of states (22 atoms, 5×5×5 k-mesh, 10×10×10 k-mesh for the density of states, spin-polarised): 45 s on 16 vCPUs (AMD EPYC)."]}}